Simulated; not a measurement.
{"series": "Wet etching of SiF₃–OSi(OH)₃ by HF₂⁻", "what_changes": "the number of explicit waters", "about": "These values are gathered from the members' own records, and the series may have further members that aren't given here. A pair of members is compared in the methods that have both. The methods disagree on it if two put it in opposite orders, each by more than any stated margin, and it's otherwise too close to tell if one is within that margin. Signs are counted likewise. A percentage is null where the mean size is within the margin. Agreement between methods doesn't show that they're right.", "quantities": [{"quantity": "the free-energy barrier at 25 °C, in kJ/mol, as the largest rise from the separate reactants, their complex or an intermediate", "methods_and_checks": ["Each cluster is a free molecule, whose name gives the bond that breaks after a dash, or as atoms 1 and 2 of its SMILES, and one step's rate isn't a film's etch rate. The functionals' values are def2-TZVPD single points by PySCF 2.15.1, in SMD water unless another continuum is named, on B3LYP-D4's structures, which a learned potential proposed, and with B3LYP-D4's vibrations. Any CCSD(T) is Psi4 1.11's DLPNO, with MP2's correction to the basis limit and ωB97M-V's solvation. The separate reactants are the cluster alone, and the etchant with its waters, each at 1 mol/L but for water, which is pure. Every method's barrier is along the path whose top is the lowest found by ωB97M-V, though it may start from a minimum beside that path, and every method's highest free energy is on that same path, which needn't be the lowest by the other methods. These calculations missed their check against measurements. ωB97M-V's barriers are 13 kJ/mol (17%) off on average for molecules in water, and order 49 of 53 clearly different pairs rightly, but its differences are about as far off as the measured ones are large. Against films' etch rates it's 27 kJ/mol (30%) off for Si, Ge and their compounds, and 44 (54%) too low for metals' oxides. It orders only 24 of 35 clear pairs of films rightly, and wrongly makes nitride faster than silica in dilute HF, and Ge slower than Si in H₂O₂.", {"for": ["no further water molecules", "1 further water molecule"], "about": "The continuum alone hydrates a small ion too weakly, so with few waters the separate reactants lie too high, by tens of kJ/mol where there are none, and the levels above them are too low. The barrier can still be much higher, with so little water to carry a proton or hydrate the group that leaves."}], "members": [{"member": "no further water molecules", "note": "Associative.", "ωB97M-V": 55.4, "PBE0-D3(BJ)": 60.5, "r²SCAN-D4": 49.7, "LC-ωPBE-D3(BJ)": 57.8, "CCSD(T)": 66.4, "ωB97M-V in C-PCM": 59.7}, {"member": "1 further water molecule", "note": "Associative.", "ωB97M-V": 32.4, "PBE0-D3(BJ)": 44.1, "r²SCAN-D4": 34.0, "LC-ωPBE-D3(BJ)": 36.1, "CCSD(T)": 41.3, "ωB97M-V in C-PCM": 45.4}, {"member": "2 further water molecules", "note": "Associative. Its record lists a doubt.", "ωB97M-V": 25.7, "PBE0-D3(BJ)": 34.4, "r²SCAN-D4": 26.4, "LC-ωPBE-D3(BJ)": 31.6, "ωB97M-V in C-PCM": 34.1}, {"member": "3 further water molecules", "note": "Associative. Its record lists a doubt.", "ωB97M-V": 23.6, "PBE0-D3(BJ)": 33.5, "r²SCAN-D4": 28.2, "LC-ωPBE-D3(BJ)": 30.2, "CCSD(T)": 27.4, "ωB97M-V in C-PCM": 24.0}, {"member": "4 further water molecules", "note": "Associative. Its record lists a doubt.", "ωB97M-V": 21.5, "PBE0-D3(BJ)": 28.0, "r²SCAN-D4": 21.7, "LC-ωPBE-D3(BJ)": 24.8, "ωB97M-V in C-PCM": 25.1}, {"member": "6 further water molecules", "note": "Associative.", "ωB97M-V": 28.5, "PBE0-D3(BJ)": 27.1, "r²SCAN-D4": 29.8, "LC-ωPBE-D3(BJ)": 32.8, "ωB97M-V in C-PCM": 27.3}], "agreement": {"margin": 4.0, "all methods": {"on_each_member's_sign": {"agree": 6, "disagree": 0}, "on_each_pair's_order": {"agree": 9, "disagree": 1, "too_close_to_tell": 5}}, "PBE0-D3(BJ) against ωB97M-V": {"on_each_member's_sign": {"agree": 6, "disagree": 0}, "on_each_pair's_order": {"agree": 9, "disagree": 1, "too_close_to_tell": 5}, "mean_difference": 6.75, "mean_absolute_difference_as_percent_of_the_mean_size": 23.1, "mean_absolute_difference_in_changes_between_members_as_percent_of_their_mean_size": 41.3}, "r²SCAN-D4 against ωB97M-V": {"on_each_member's_sign": {"agree": 6, "disagree": 0}, "on_each_pair's_order": {"agree": 10, "disagree": 0, "too_close_to_tell": 5}, "mean_difference": 0.45, "mean_absolute_difference_as_percent_of_the_mean_size": 7.5, "mean_absolute_difference_in_changes_between_members_as_percent_of_their_mean_size": 28.3}, "LC-ωPBE-D3(BJ) against ωB97M-V": {"on_each_member's_sign": {"agree": 6, "disagree": 0}, "on_each_pair's_order": {"agree": 10, "disagree": 0, "too_close_to_tell": 5}, "mean_difference": 4.37, "mean_absolute_difference_as_percent_of_the_mean_size": 14.0, "mean_absolute_difference_in_changes_between_members_as_percent_of_their_mean_size": 14.8}, "ωB97M-V in C-PCM against ωB97M-V": {"on_each_member's_sign": {"agree": 6, "disagree": 0}, "on_each_pair's_order": {"agree": 9, "disagree": 0, "too_close_to_tell": 6}, "mean_difference": 4.75, "mean_absolute_difference_as_percent_of_the_mean_size": 16.5, "mean_absolute_difference_in_changes_between_members_as_percent_of_their_mean_size": 48.2}, "CCSD(T) against ωB97M-V": {"on_each_member's_sign": {"agree": 3, "disagree": 0}, "on_each_pair's_order": {"agree": 3, "disagree": 0}, "mean_difference": 7.9, "mean_absolute_difference_as_percent_of_the_mean_size": 21.3, "mean_absolute_difference_in_changes_between_members_as_percent_of_their_mean_size": 22.6}}}, {"quantity": "the path's highest free energy above the separate reactants at 25 °C, in kJ/mol", "methods_and_checks": ["Each cluster is a free molecule, whose name gives the bond that breaks after a dash, or as atoms 1 and 2 of its SMILES, and one step's rate isn't a film's etch rate. The functionals' values are def2-TZVPD single points by PySCF 2.15.1, in SMD water unless another continuum is named, on B3LYP-D4's structures, which a learned potential proposed, and with B3LYP-D4's vibrations. Any CCSD(T) is Psi4 1.11's DLPNO, with MP2's correction to the basis limit and ωB97M-V's solvation. The separate reactants are the cluster alone, and the etchant with its waters, each at 1 mol/L but for water, which is pure. Every method's barrier is along the path whose top is the lowest found by ωB97M-V, though it may start from a minimum beside that path, and every method's highest free energy is on that same path, which needn't be the lowest by the other methods. These calculations missed their check against measurements. ωB97M-V's barriers are 13 kJ/mol (17%) off on average for molecules in water, and order 49 of 53 clearly different pairs rightly, but its differences are about as far off as the measured ones are large. Against films' etch rates it's 27 kJ/mol (30%) off for Si, Ge and their compounds, and 44 (54%) too low for metals' oxides. It orders only 24 of 35 clear pairs of films rightly, and wrongly makes nitride faster than silica in dilute HF, and Ge slower than Si in H₂O₂.", {"for": ["no further water molecules", "1 further water molecule"], "about": "The continuum alone hydrates a small ion too weakly, so with few waters the separate reactants lie too high, by tens of kJ/mol where there are none, and the levels above them are too low. The barrier can still be much higher, with so little water to carry a proton or hydrate the group that leaves."}], "members": [{"member": "no further water molecules", "ωB97M-V": 22.6, "PBE0-D3(BJ)": 34.0, "r²SCAN-D4": 17.9, "LC-ωPBE-D3(BJ)": 32.7, "CCSD(T)": 33.5, "ωB97M-V in C-PCM": 27.7}, {"member": "1 further water molecule", "ωB97M-V": 4.8, "PBE0-D3(BJ)": 18.4, "r²SCAN-D4": 0.1, "LC-ωPBE-D3(BJ)": 14.9, "CCSD(T)": 14.7, "ωB97M-V in C-PCM": 17.6}, {"member": "2 further water molecules", "ωB97M-V": 18.1, "PBE0-D3(BJ)": 18.2, "r²SCAN-D4": 8.1, "LC-ωPBE-D3(BJ)": 25.2, "ωB97M-V in C-PCM": 16.2}, {"member": "3 further water molecules", "ωB97M-V": 16.5, "PBE0-D3(BJ)": 17.1, "r²SCAN-D4": 6.7, "LC-ωPBE-D3(BJ)": 25.2, "CCSD(T)": 26.6, "ωB97M-V in C-PCM": 10.7}, {"member": "4 further water molecules", "ωB97M-V": 14.3, "PBE0-D3(BJ)": 11.1, "r²SCAN-D4": 3.5, "LC-ωPBE-D3(BJ)": 18.6, "ωB97M-V in C-PCM": 10.1}, {"member": "6 further water molecules", "ωB97M-V": 18.7, "PBE0-D3(BJ)": 20.2, "r²SCAN-D4": 18.1, "LC-ωPBE-D3(BJ)": 20.9, "ωB97M-V in C-PCM": 17.5}], "agreement": {"margin": 4.0, "all methods": {"on_each_member's_sign": {"agree": 4, "disagree": 0, "too_close_to_tell": 2}, "on_each_pair's_order": {"agree": 4, "disagree": 4, "too_close_to_tell": 7}}, "PBE0-D3(BJ) against ωB97M-V": {"on_each_member's_sign": {"agree": 6, "disagree": 0}, "on_each_pair's_order": {"agree": 5, "disagree": 1, "too_close_to_tell": 9}, "mean_difference": 4.0, "mean_absolute_difference_as_percent_of_the_mean_size": 32.0, "mean_absolute_difference_in_changes_between_members_as_percent_of_their_mean_size": 114.5}, "r²SCAN-D4 against ωB97M-V": {"on_each_member's_sign": {"agree": 4, "disagree": 0, "too_close_to_tell": 2}, "on_each_pair's_order": {"agree": 8, "disagree": 0, "too_close_to_tell": 7}, "mean_difference": -6.77, "mean_absolute_difference_as_percent_of_the_mean_size": 42.7, "mean_absolute_difference_in_changes_between_members_as_percent_of_their_mean_size": 69.4}, "LC-ωPBE-D3(BJ) against ωB97M-V": {"on_each_member's_sign": {"agree": 6, "disagree": 0}, "on_each_pair's_order": {"agree": 7, "disagree": 0, "too_close_to_tell": 8}, "mean_difference": 7.08, "mean_absolute_difference_as_percent_of_the_mean_size": 44.7, "mean_absolute_difference_in_changes_between_members_as_percent_of_their_mean_size": 56.4}, "ωB97M-V in C-PCM against ωB97M-V": {"on_each_member's_sign": {"agree": 6, "disagree": 0}, "on_each_pair's_order": {"agree": 5, "disagree": 2, "too_close_to_tell": 8}, "mean_difference": 0.8, "mean_absolute_difference_as_percent_of_the_mean_size": 32.6, "mean_absolute_difference_in_changes_between_members_as_percent_of_their_mean_size": 117.1}, "CCSD(T) against ωB97M-V": {"on_each_member's_sign": {"agree": 3, "disagree": 0}, "on_each_pair's_order": {"agree": 3, "disagree": 0}, "mean_difference": 10.3, "mean_absolute_difference_as_percent_of_the_mean_size": 70.4, "mean_absolute_difference_in_changes_between_members_as_percent_of_their_mean_size": 5.6}}}]}